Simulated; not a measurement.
{"property": "local vibrational modes of a defect", "host": "crystalline InGaZnO₄, with Ga and Zn ordered in rows", "formula": "InGaZnO4", "defect": "a vacancy of O paired with an interstitial H", "symbol": "v_O–H_i", "charge": "+1", "space_group_of_the_host": "P2/m", "series": ["Local modes of an interstitial H paired with another defect, in crystalline InGaZnO₄, with Ga and Zn ordered in rows", "Local modes of v_O–H_i in crystalline InGaZnO₄, with Ga and Zn ordered in rows, by charge", "Local modes of v_O–H_i(+1) across hosts"], "method": "Every value is calculated by DFT, and not measured, in the plane-wave PAW program VASP 6.6.1, and is in the meta-GGA r²SCAN unless it's under another method's name. The cell has 168 sites, on the lattice of r²SCAN in our DFT code, with one mean-value k-point, a cutoff of 500 eV and the PAW files Ga_d_GW, H_GW, In_d, O_GW_new and Zn_GW. Its charge has a uniform background, and its forces no correction for that. Each run began with a rough one in PBEsol, from neutral atoms, whose mismatch in charge can set off a BRMIX warning there. The form and spin that it starts from were the lowest at this charge in HSE06, in a search of many sites, shapes and spins in our DFT code, on an earlier build, in which this charge is stable for some Fermi levels. That leaves out states whose carrier spreads into the host's bands. Such a search misses a lower form in about 4% of cases. r²SCAN relaxed that start, and moved the light atom (H#1) by ±0.02 Å along three axes. The other force constants began as the perfect supercell's in r²SCAN, with guessed springs for new bonds. Those that a local mode needs were then calculated, by further moves along it, until at least 95% of it lay along calculated moves. That analysis is by our own code. To compare methods, r²SCAN, the screened hybrid HSE06 and the GGAs PBEsol and RPBE were each set to relax the defect in a cell of 84 sites with one k-point, and to move it there along the highest of those modes, up to three (only the highest of a degenerate set), allowing for a small change in their shape. All keep that one lattice. Each method's own would change its values. There is no dispersion term, spin–orbit coupling, temperature or zero-point expansion of the lattice.", "lab_check": "For modes of H, r²SCAN passed a check against 43 measured lines, mostly stretches, in Si, Ge, III–V and II–VI compounds and oxides. Taking the anharmonic fundamental where one is given, it was 3.3% off on average and 12% at worst, and its changes between defects in one host were 15% off, with the right sign in all 61 that were over 3%. Ten of those stretches have only a harmonic value, which was 5% too high on average. With the same anharmonic shifts, HSE06 was about 4% off (mostly too high), PBEsol 6% (mostly too low) and RPBE 3%. Over both H and heavier atoms, 45 isotope shifts were 4.6% off. Most of the measured lines were read in abstracts, reviews and tables, and no mode in a gap of the host's bands was among them.", "known_error": "Most defects' modes in such crystals differ by under 3% between this cell and a smaller one. But among those for which the smaller was given up, as here, they differed by up to 15%, and no cell larger than this one was tried. Harder PAW files at 950 eV changed 115 defects' modes by 0.5% on average and 7% at most. Moving every atom changed three defects' by at most 0.2%. A mode near a band's edge can count as local in one cell and not in another, and one can be missed if it's weakly localised, above all in a gap, or if it lies mostly on a displaced neighbour. Under 1,000 cm⁻¹ HSE06's values, which come from its forces, are now and then rough. ", "definitions": "A local mode here lies outside the perfect crystal's phonon bands (over 1% above their top, or in a gap and 2.5% clear of them), and has at least 30% of its kinetic energy on the light atoms and their neighbours. The defect's other atoms may have modes of their own, which are given apart, and only where they were calculated and lie over 2% above the bands. The point group is that of the atoms within about 3 Å of the defect, to 0.05 Å. Modes that it makes degenerate are given as one, at their mean, since the cell's shape and its k-points can split them, and can lower the point group too. Wavenumbers are harmonic unless they're called anharmonic, and are for each element's commonest isotope. Whether a mode shows in infrared absorption or Raman scattering isn't calculated. A light atom's force constants and own wavenumbers are with every other atom held, along its three principal axes, and aren't lines of a spectrum. Its quartiles are those of the wavenumbers among which its kinetic energy along that axis is shared once all atoms move. Inside the host's bands these are rough, since they rest mostly on the perfect crystal's force constants, and are no sharp lines. A small v is a vacancy.", "notes": ["In the run with a net spin of 2 μB the energy stopped changing before the density was self-consistent, so that energy is rough.", "A smaller cell, of 84 sites, was tried first and given up. A light atom's bond came out 0.7% off the search's."], "structure_in_r²SCAN": {"shape": "One H lies between the sites, with 1 Ga at 1.78 Å and 2 Zn at 1.97 to 1.98 Å. A 4-fold site of O is empty, 0.30 Å from the H.", "point_group": "Cs", "atoms_Å": {"H#1": "0.000 0.000 0.000", "Ga#2": "1.537 0.893 -0.025", "Zn#3": "-0.116 -1.968 -0.076", "Zn#4": "-1.768 0.886 -0.075"}, "largest_force_left_eV/Å": 0.01}, "electrons_in_r²SCAN": {"net_spin_μB": 0, "least_gap_within_one_spin_at_the_k_point_eV": 2.61, "energies_of_other_net_spins_above_it_unrelaxed_with_84_sites_and_one_k_point_eV": {"2 μB": 2.88}}, "top_of_the_host's_phonon_bands_in_r²SCAN": "697 cm⁻¹, from the force constants of a perfect cell of 168 sites. Those lack the long-range field of the longest longitudinal optical waves, which may lie higher, or in a gap. Without that field a gap among the optical bands can also close, and a mode in it then isn't listed.", "local_modes": [{"r²SCAN_wavenumber_cm⁻¹": 1172, "degeneracy": 1, "lies": "68% above the host's phonon bands", "motion": "It mainly stretches Ga#2–H#1.", "shares_of_its_kinetic_energy": {"H#1": 0.97}, "moves_for_a_longest_of_1": {"H#1": "-0.87 -0.50 0.00"}, "changes_of_bonds_with_those_moves": {"H#1–Ga#2": 1.01, "H#1–Zn#3": -0.55, "H#1–Zn#4": -0.55}, "isotopes_in_r²SCAN": [{"change": "D in place of H at H#1", "wavenumber_cm⁻¹": 846, "shift_cm⁻¹": -326.0, "ratio_of_H's_to_D's": 1.385}], "by_method_with_84_sites_and_one_k_point_cm⁻¹": {"r²SCAN": 1156, "HSE06": 1149, "PBEsol": 1076, "RPBE": 1151}, "methods'_range_as_%_of_their_mean": 7.1}, {"r²SCAN_wavenumber_cm⁻¹": 925, "degeneracy": 1, "lies": "33% above the host's phonon bands", "shares_of_its_kinetic_energy": {"H#1": 0.97}, "moves_for_a_longest_of_1": {"H#1": "0.00 0.01 1.00"}, "isotopes_in_r²SCAN": [{"change": "D in place of H at H#1", "no_value": "It then mixes with other modes, or no longer counts as local."}], "by_method_with_84_sites_and_one_k_point_cm⁻¹": {"r²SCAN": 923, "HSE06": 902, "PBEsol": 854, "RPBE": 860}, "methods'_range_as_%_of_their_mean": 7.8}, {"r²SCAN_wavenumber_cm⁻¹": 842, "degeneracy": 1, "lies": "21% above the host's phonon bands", "shares_of_its_kinetic_energy": {"H#1": 0.92}, "moves_for_a_longest_of_1": {"H#1": "0.50 -0.86 0.01"}, "changes_of_bonds_with_those_moves": {"H#1–Zn#3": -0.83, "H#1–Zn#4": 0.83}, "isotopes_in_r²SCAN": [{"change": "D in place of H at H#1", "no_value": "It then mixes with other modes, or no longer counts as local."}], "by_method_with_84_sites_and_one_k_point_cm⁻¹": {"r²SCAN": 864, "HSE06": 860, "PBEsol": 853, "RPBE": 971}, "methods'_range_as_%_of_their_mean": 13.3}], "light_atoms_in_r²SCAN": [{"atom": "H#1", "neighbours_Å": {"Ga#2": 1.777, "Zn#3": 1.973, "Zn#4": 1.979}, "principal_axes": [{"axis": "-0.87 -0.50 0.00", "force_constant_eV/Å²": 4.95, "own_wavenumber_cm⁻¹": 1156, "quartiles_cm⁻¹": [1170, 1170, 1170]}, {"axis": "0.00 0.01 1.00", "force_constant_eV/Å²": 3.09, "own_wavenumber_cm⁻¹": 914, "quartiles_cm⁻¹": [920, 920, 920]}, {"axis": "-0.50 0.87 -0.01", "force_constant_eV/Å²": 2.49, "own_wavenumber_cm⁻¹": 819, "quartiles_cm⁻¹": [840, 840, 840]}], "harmonic_zero_point_energy_saved_by_D_meV": 52}], "bonds_by_method_with_84_sites_and_one_k_point_Å": {"H#1–Ga#2": {"r²SCAN": 1.787, "HSE06": 1.793, "PBEsol": 1.814, "RPBE": 1.804}}, "host_crystal": {"primitive_cell_Å": ["6.6346 0.0248 0.0275", "-1.6479 2.8543 0.0000", "1.6985 0.9806 8.6074"], "supercell_matrices": {"168 sites": [[-2, -3, 1], [0, 3, -1], [-1, -3, -1]], "84 sites": [[1, 2, -1], [0, -2, -1], [-1, 2, 0]]}}, "run_times": ["r²SCAN relaxation, force constants and local modes, in VASP, in the small cell (84 atoms): 3,349 s on 16 vCPUs (AMD EPYC).", "r²SCAN relaxation, force constants and local modes, in VASP, in the main cell (168 atoms): 10,591 s on 32 vCPUs (AMD EPYC).", "r²SCAN relaxation and displacements, in VASP, in the small cell (84 atoms): 1,749 s on 16 vCPUs (AMD EPYC).", "HSE06 relaxation and displacements, in VASP, in the small cell (84 atoms): 5,013 s on 32 vCPUs (Intel Xeon).", "PBEsol relaxation and displacements, in VASP, in the small cell (84 atoms): 937 s on 16 vCPUs (Intel Xeon).", "RPBE relaxation and displacements, in VASP, in the small cell (84 atoms): 801 s on 16 vCPUs (AMD EPYC).", "r²SCAN single point at another spin, in VASP, in the small cell (84 atoms): 772 s on 16 vCPUs (AMD EPYC)."]}